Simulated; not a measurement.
{"reaction": "PtH(CH3)(CO)2 + SiH4 → PtH2(CO)2 + SiH3CH3", "what": "Exchange of ligands in the gas: CH3 on Pt changes places with H on the Si of SiH4.", "about": "One reaction of two uncharged molecules in the gas. The first is a precursor for atomic layer or chemical vapour deposition, a fragment of one or the product of its earlier exchanges, and the other a co-reactant, etchant, by-product or radical that it may meet. Such reactions run where doses overlap, and are only analogues of those on a surface. The reaction was listed by rule, so the same pair may react faster in another way, and its molecules may never have been made. Each is taken as a monomer, though some, such as BH3 and many of Al's, dimerise. Formulas show which atoms are joined, and no multiple bonds.", "method": {"program": "PySCF 2.15.1, in Gaussian basis sets with density fitting. Elements beyond Kr have scalar-relativistic core potentials, and lighter ones no relativity.", "search": "The learned potential OrbMol-v2 searched each molecule's shapes, conformers and spins. It sought the path from random guesses with the bonds half made, and by drawing the free molecules together, and followed each saddle down on both sides. Isomers of one complex are taken to interconvert freely.", "structures": "The lowest few forms of each molecule and the lowest path's saddles were relaxed in ωB97X-D3(BJ), in def2-TZVP with def2-SVP on C and H. So were that path's intermediates, and the reactants' complex and the deepest one where the potential binds them by over 34 kJ/mol, in one whole spin. That functional also gave the harmonic vibrations (by finite differences), the dipoles, the Mayer bond orders and the Hirshfeld charges, whose free atoms are spherical, spin-restricted Hartree–Fock ones.", "energies": "Single points on those structures in def2-TZVPD, with no counterpoise correction. ωB97M-V is the main method, and each molecule has the spin that is lowest in it. Open shells are unrestricted, and so is a singlet saddle, pair's complex or molecule with a partly filled d shell, where ωB97X-D3(BJ) finds that lower. Those states were tested for stability only in that functional, from which the others start. The d⁰ molecules of Cr, Ru and Os were tested too, unless a doubt says otherwise, but are taken as open shells only where all four functionals prefer that by 8 kJ/mol or more, since exact exchange favours it. Other singlet molecules are restricted and untested. r²SCAN has no exact exchange, and usually puts barriers too low. Spin–orbit coupling is left out, but for the levels of free O, OH and halogen atoms, which are from separate first-order PBE0 runs in our DFT code.", "CCSD(T)": "On restricted Hartree–Fock orbitals with a frozen core, in def2-TZVPP, plus MP2's change on going to def2-QZVPP. It isn't extrapolated to a complete basis. Transition metals' outer s and p shells, and the d shells of Ga to Br and In to I, are correlated in these valence bases with no counterpoise correction, which overbinds their saddles and complexes (by up to 26 kJ/mol, or 39%, in a few tests in MP2).", "thermal_terms": "Ideal gases at 1 bar, of rigid rotors with unscaled harmonic vibrations, each in one conformer. The entropy of modes under about 100 cm⁻¹ is damped by Grimme's formula. All the methods share these terms."}, "known_errors": ["Against measurements on small molecules, ωB97M-V missed three of our five marks. Its reaction enthalpies are off by 7 kJ/mol on average (8%) in 27 cases with no transition metal, which passed, and by 20 (24%) in 14 with one, which missed. Its 16 rates of abstraction are off threefold on average, which passed. Its 12 other rates are off twentyfold, and their changes between like cases by 106%, which missed. The worst are its only two of transition metals: Ti(NMe2)4 with NH3 is ten million times too slow, for no known reason, and Fe(CO)4 with H2, which changes spin, 20,000 times too fast. Its 20 activation energies are off by 7 kJ/mol (42%), which missed. In that order CCSD(T), which lacks that Ti case, is off by 6%, 16%, elevenfold, eightfold and 21%. Four more cases have no calculated rate. Nearly all the rates are of silanes and germanes, and none is of Mo, W, Ru, Rh or Ir, nor of an exchange between centres, a silylation, an addition to an oxo or a transfer of O.", "In 47 random cases with a rate, most of them small, a separate search from other random starts gave one over ten times higher in 1 (2%), by 300,000 times, and over ten times lower in 2.", "DFT refines only the potential's lowest saddle for a stage, unless that fails. "], "molecules": {"PtH(CH3)(CO)2": {"spin": "singlet", "reacting_bonds": ["Pt–C 2.09 Å, order 0.86"], "charges_e": ["Pt +0.19"], "dipole_D": 1.66, "symmetry_number": 1}, "SiH4": {"spin": "singlet", "reacting_bonds": ["Si–H 1.48 Å, order 0.96"], "charges_e": ["Si +0.29"], "dipole_D": 0.0, "symmetry_number": 12}, "PtH2(CO)2": {"spin": "singlet", "reacting_bonds": ["Pt–H 1.60 Å, order 0.85"], "charges_e": ["Pt +0.11"], "dipole_D": 2.02, "symmetry_number": 2}, "SiH3CH3": {"spin": "singlet", "reacting_bonds": ["Si–C 1.87 Å, order 1.10"], "charges_e": ["Si +0.31"], "dipole_D": 0.83, "symmetry_number": 3}}, "reaction_enthalpy_at_298_K_kJ_mol": {"ωB97M-V": -51.5, "PW6B95-D3(BJ)": -48.0, "PBE0-D3(BJ)": -49.5, "r²SCAN-D4": -48.2, "CCSD(T)": -43.3, "range": "8.2 kJ/mol, 17% of their mean size", "signs": "agree"}, "of_which_zero_point_kJ_mol": 1.7, "reaction_entropy_at_298_K_J_mol_K": 7.9, "ωB97M-V_reaction_free_energy_at_1_bar_kJ_mol": {"100 °C": -54.9, "200 °C": -56.3, "300 °C": -57.9, "400 °C": -59.6}, "paths": [{"whole_spin": "singlet", "tries": 240, "path": "The lowest found, which DFT didn't confirm whole, so it has no rate. A lower one may exist.", "another_search": "Those tries were in two searches, of which the other found no path.", "stages": [{"saddle_between": "the reactants' complex and an intermediate that of the reacting bonds has only the old Pt–C and the new Pt–H, by descents in DFT", "imaginary_mode_cm-1": "217i", "enthalpy_over_the_free_reactants_at_298_K_kJ_mol": {"ωB97M-V": 66.0, "PW6B95-D3(BJ)": 73.3, "PBE0-D3(BJ)": 59.6, "r²SCAN-D4": 60.0, "CCSD(T)": 63.9, "range": "13.7 kJ/mol, 21% of their mean size", "signs": "agree"}, "of_which_zero_point_kJ_mol": 4.9, "entropy_at_298_K_J_mol_K": -146.7, "parting": ["Pt–C 2.16 Å, order 0.77", "Si–H 1.68 Å, order 0.64"], "forming": ["Pt–H 1.75 Å, order 0.31", "Si–C 3.14 Å, order 0.02"], "other_bonds_between_the_two": ["Pt–Si 2.56 Å, order 0.44"], "charge_on_the_first_reactants_atoms_e": 0.08, "structure_Å": "Pt 0.00 0.00 0.00; C -0.22 -2.05 0.65; H 0.53 -2.70 0.18; H -1.22 -2.44 0.40; H -0.09 -2.10 1.74; C 0.49 1.63 0.99; O 0.84 2.52 1.60; C -1.97 0.14 0.00; O -3.11 0.13 0.04; H 1.51 -0.41 0.19; Si 0.21 -1.08 -2.31; H 0.38 -0.51 -3.68; H 0.31 0.46 -1.66; H -1.08 -1.81 -2.34; H 1.36 -2.00 -2.09"}, {"no_saddle_in_DFT": "The potential has one between an intermediate that of the reacting bonds has only the old Pt–C and the new Pt–H and the products' complex. DFT converged one from it, but its descents didn't reach those minima.", "electronic_energy_of_the_potentials_saddle_over_the_free_reactants_kJ_mol": {"ωB97M-V": 111.4, "PW6B95-D3(BJ)": 117.4, "PBE0-D3(BJ)": 111.2, "r²SCAN-D4": 111.6, "range": "6.2 kJ/mol, 5% of their mean size", "signs": "agree"}}], "lowest_complexes_found": [{"what": "an intermediate that of the reacting bonds has only the old Pt–C and the new Pt–H", "enthalpy_over_the_free_reactants_at_298_K_kJ_mol": {"ωB97M-V": 2.7, "PW6B95-D3(BJ)": 18.1, "PBE0-D3(BJ)": 2.2, "r²SCAN-D4": 1.7, "range": "16.4 kJ/mol, of values near zero", "signs": "too near zero to tell"}, "entropy_at_298_K_J_mol_K": -140.6, "parting": ["Pt–C 2.17 Å, order 0.72", "Si–H 2.79 Å, order 0.07"], "forming": ["Pt–H 1.63 Å, order 0.74", "Si–C 3.07 Å, order 0.06"], "other_bonds_between_the_two": ["Pt–Si 2.36 Å, order 0.80", "C–H 3.78 Å, order 0.13", "H–Si 2.48 Å, order 0.13"], "charge_on_the_first_reactants_atoms_e": 0.19}]}], "run_times": ["search over shapes, conformers and spins, with the learned potential OrbMol-v2, 4 runs (5 to 10 atoms): 13 to 31 s each on 4 vCPUs (AMD EPYC, Intel Xeon).", "ωB97X-D3(BJ) relaxations and vibrations, and single points in four functionals, in PySCF (10 atoms): 398 s on 8 vCPUs (Intel Xeon).", "ωB97X-D3(BJ) relaxations and vibrations, and single points in four functionals, in PySCF, 2 runs (5 to 8 atoms): 24 to 72 s each on 4 vCPUs (AMD EPYC).", "ωB97X-D3(BJ) relaxations and vibrations, and single points in four functionals, in PySCF (7 atoms): 973 s on 16 vCPUs (AMD EPYC).", "search for a reaction's path, with the learned potential OrbMol-v2, 2 runs (15 atoms): 555 to 961 s each on 16 vCPUs (AMD EPYC).", "ωB97X-D3(BJ) saddle search and vibrations, and single points in four functionals, in PySCF, 2 runs (15 atoms): 2,364 to 2,460 s each on 8 vCPUs (AMD EPYC).", "ωB97X-D3(BJ) relaxation of a complex, its vibrations, and single points in four functionals, in PySCF (15 atoms): 974 s on 8 vCPUs (AMD EPYC).", "CCSD(T) in a triple-zeta basis, and MP2 in that and a quadruple-zeta one, in PySCF, 2 runs (10 to 15 atoms): 626 to 4,048 s each on 16 vCPUs (AMD EPYC, Intel Xeon).", "CCSD(T) in a triple-zeta basis, and MP2 in that and a quadruple-zeta one, in PySCF, 2 runs (5 to 8 atoms): 38 to 39 s each on 4 vCPUs (AMD EPYC).", "CCSD(T) in a triple-zeta basis, and MP2 in that and a quadruple-zeta one, in PySCF (7 atoms): 341 s on 8 vCPUs (AMD EPYC)."]}